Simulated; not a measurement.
{"material": "F-43m BN(110) on Fd-3m La₂Zr₂O₇(110)", "family": "junctions of semiconductors and insulators", "design": {"substrate": "La2Zr2O7", "film": "BN F-43m", "fit": 1}, "method": "One abrupt interface between two stoichiometric slabs in vacuum, at 0 K, with the film strained to the substrate. Indices are on the axes of each space group's standard setting. Each crystal was relaxed beforehand in r²SCAN+rVV10 in VASP. The learned potential PET-MAD ranked its faces and endings, and with D3 chose the arrangement, and but for magnetic metals and some other magnets set the film's thinning and inner displacements and each slab's far face, which DFT holds as they are. r²SCAN+rVV10 in our DFT code (PAW, 480 eV, dipole correction) relaxed up to 6 Å on each side of the interface, and the same atoms of each slab alone, for up to three pairs of endings. The values are those of the pair with the highest work of separation less the cost of its two cuts, which is the potential's less what the bare slabs gain in DFT. Band edges are those of the unstrained bulk crystals in HSE06, plus any spin–orbit shift from r²SCAN in VASP, lined up by the atoms' potentials in each slab's middle, and followed to the interface along any field there.", "check_against_measurements": {"summary": "The valence offsets were compared with published measurements on 103 pairs, whatever face was measured, and the conduction offsets on 40, many of them derived from measured gaps. They were 0.91 and 0.93 eV off (root mean square). Half of the valence offsets were within 0.38 eV, but 19 missed by over 1 eV, and the worst by 3.9 eV. Sorted afterwards, those with a face that is said to be made neutral by a partly filled plane, or with a warning of a field, did no better than predicting no change, and those with a gap of over 6 eV were about 1.2 eV off. The work and the dipole are unchecked. About a fifth of the library was added after this comparison: most of its magnets, ordered alloys and semimetals, every crystal of over 24 atoms, and those with Pr, Nd or a noble gas.", "properties": {"valence offset": {"bar": "missed, with a mean error in a change of 0.92 eV, against a bar of 0.35 and 1.76 for predicting no change", "least_change_taken_as_resolved": "0.95 eV"}, "conduction offset": {"bar": "missed, with a mean error in a change of 0.70 eV, against a bar of 0.35 and 1.42 for predicting no change", "least_change_taken_as_resolved": "0.95 eV"}}}, "known_limit": "Our DFT code often warns that a k-mesh, which is shifted off Γ, lacks the crystal's symmetry. For 107 bulk crystals with that warning, the HSE06 gaps were within 0.1 eV of VASP's. Its effect on the slabs is untested.", "warnings": ["Nothing tests how far the two crystals would react in time, or whether this interface could be grown. Other faces, endings or oxygen contents can give very different values."], "caution": "Some of these results are doubtful; see the notes after them.", "substrate": {"formula": "La2Zr2O7", "space_group": "Fd-3m", "lattice_lengths_A": [10.784, 10.784, 10.784], "face": "(110)", "cells_in_the_ending": 1, "outer_planes_before_relaxing": "O₂, LaZr at 0.3 Å, O₂ at 0.7 Å, La₂Zr₂O₆ at 2.2 Å (the cut goes through a plane of O₄, and leaves it partly filled, with O₂)", "on_the_relaxed_bare_face": "each element's outermost atom lies at a depth of 0.0 Å for O, 0.2 Å for La and 0.3 Å for Zr", "hse06_gap_eV": 5.55, "r2scan_rvv10_gap_without_spin_orbit_coupling_eV": 4.49, "spin_orbit_coupling_included": true, "bare_ionisation_energy_eV": 6.65, "bare_electron_affinity_eV": 1.1}, "film": {"formula": "BN", "space_group": "F-43m", "lattice_lengths_A": [3.611, 3.611, 3.611], "face": "(110)", "cells_in_the_ending": 1, "outer_planes_before_relaxing": "BN, BN at 1.3 Å, BN at 2.6 Å", "on_the_relaxed_bare_face": "each element's outermost atom lies at a depth of 0.0 Å for N and 0.2 Å for B", "note": "The lattice lengths are the unstrained crystal's, and the bare levels the strained film's.", "hse06_gap_eV": 5.79, "r2scan_rvv10_gap_without_spin_orbit_coupling_eV": 4.96, "spin_orbit_coupling_included": false, "bare_ionisation_energy_eV": 7.95, "bare_electron_affinity_eV": 2.16}, "fit": "9 cells of BN(110) on 1 of La₂Zr₂O₇(110), with [1-1-4] along [1-10], in 82.2 Å² and 308 atoms; the film is strained by −0.4% and −0.4% in the plane and +0.2% along its normal", "values": {"valence_offset_eV": 0.59, "conduction_offset_eV": 0.84, "work_of_separation_J_per_m2": 1.03, "shortest_distance_across_A": 1.46, "interface_dipole_eV": 1.9, "alignment": "staggered (type II), with the lower conduction edge in La₂Zr₂O₇ and the higher valence edge in BN"}, "standard_errors": {}, "definitions": {"valence_offset_eV": "The film's valence edge less the substrate's.", "conduction_offset_eV": "The film's conduction edge less the substrate's.", "work_of_separation_J_per_m2": "The energy to part the interface into two relaxed slabs, with the film still strained.", "shortest_distance_across_A": "The shortest distance between an atom of the substrate and one of the film.", "interface_dipole_eV": "How far joining raises the film's levels against the substrate's, from where a common vacuum level puts them."}, "search": ["the learned potential PET-MAD, with D3's dispersion, relaxed 32 placings, and has a work of separation of 1.10 J/m² for this one", "La₂Zr₂O₇ ends, before relaxing and in one cell of its face, in O₂, LaZr at 0.3 Å, O₂ at 0.7 Å, La₂Zr₂O₆ at 2.2 Å (the cut goes through a plane of O₄, and leaves it partly filled, with O₂)", "BN ends, before relaxing and in one cell of its face, in BN, BN at 1.3 Å, BN at 2.6 Å"], "other_endings": [], "bonding": "shortest distance across 1.46 Å (B–O, the film's atom first); contacts within 1.17 times their covalent radii and 0.7 Å of both atoms' shortest: B–O 2.4 per nm² at 1.46–1.47 Å, N–Zr 1.2 per nm² at 2.23 Å, N–La 2.4 per nm² at 2.43–2.89 Å", "structure": {"cell_A": [[7.625, 0.0, 0.0], [0.0, 10.784, 0.0], [0.0, 0.0, 48.0]], "symbols": "O O La Zr O O La La Zr Zr O O O O O O O O O O La La Zr Zr O O O O La La Zr Zr O O O O O O O O O O La La Zr Zr O O O O La La Zr Zr O O O O O O O O O O La La Zr Zr O O O O La La Zr Zr O O O O O O O O O O La La Zr Zr O O O O La La Zr Zr O O O O O O O O La Zr O O B N B N B N B N B N B N B N B N B N B N B N B N B N B N B N B N B N B N B N B N B N B N B N B N B N B N B N B N B N B N B N B N B N B N B N B N B N B N B N B N B N B N B N B N B N B N B N B N B N B N B N B N B N B N B N B N B N B N B N B N B N B N B N B N B N B N B N B N B N B N B N B N B N B N B N B N B N B N B N B N B N B N B N B N B N B N B N B N B N B N B N B N B N B N B N B N B N B N B N", "substrate_atoms": 110, "positions_from_the_learned_potential_A": [[5.93, 8.13, 7.11], [1.7, 8.14, 7.1], [3.81, 9.62, 7.33], [7.62, 9.26, 7.43], [1.49, 0.01, 7.65], [6.13, 0.01, 7.65], [1.93, 6.74, 9.11], [5.7, 6.74, 9.1], [1.81, 1.2, 9.27], [5.82, 1.2, 9.27], [3.81, 8.34, 9.14], [0.0, 5.55, 9.25], [0.0, 2.13, 9.19], [3.81, 0.68, 8.97], [0.0, 8.57, 9.26], [3.81, 5.23, 9.18], [1.6, 10.75, 10.79], [2.25, 2.71, 10.64], [5.37, 2.71, 10.64], [6.03, 10.75, 10.79], [7.62, 4.05, 10.95], [3.81, 9.31, 11.18], [7.62, 9.36, 11.17], [3.81, 4.12, 10.95], [6.03, 8.11, 11.43], [5.38, 5.39, 11.46], [2.24, 5.39, 11.46], [1.6, 8.11, 11.43], [5.72, 1.35, 12.99], [1.91, 1.35, 12.99], [5.72, 6.74, 12.99], [1.91, 6.74, 12.99], [0.0, 2.7, 12.99], [3.81, 0.0, 12.99], [3.81, 7.63, 12.99], [0.0, 5.85, 12.99], [3.81, 3.16, 12.99], [0.0, 10.32, 12.99], [5.39, 5.39, 14.57], [6.05, 8.09, 14.57], [1.58, 8.09, 14.57], [2.23, 5.39, 14.57], [3.81, 9.44, 14.9], [0.0, 4.04, 14.9], [3.81, 4.04, 14.9], [0.0, 9.44, 14.9], [2.23, 2.7, 15.22], [1.58, 0.0, 15.22], [6.05, 0.0, 15.22], [5.39, 2.7, 15.22], [1.91, 6.74, 16.8], [5.72, 6.74, 16.8], [1.91, 1.35, 16.8], [5.72, 1.35, 16.8], [3.81, 8.09, 16.8], [0.0, 5.39, 16.8], [0.0, 2.23, 16.8], [3.81, 0.46, 16.8], [0.0, 8.55, 16.8], [3.81, 4.93, 16.8], [1.58, 0.0, 18.38], [2.23, 2.7, 18.38], [5.39, 2.7, 18.38], [6.05, 0.0, 18.38], [0.0, 4.04, 18.71], [3.81, 9.44, 18.71], [0.0, 9.44, 18.71], [3.81, 4.04, 18.71], [6.05, 8.09, 19.04], [5.39, 5.39, 19.04], [2.23, 5.39, 19.04], [1.58, 8.09, 19.04], [5.72, 1.35, 20.62], [1.91, 1.35, 20.62], [5.72, 6.74, 20.62], [1.91, 6.74, 20.62], [0.0, 2.7, 20.62], [3.81, 0.0, 20.62], [3.81, 7.63, 20.62], [0.0, 5.85, 20.62], [3.81, 3.16, 20.62], [0.0, 10.32, 20.62], [5.35, 5.43, 22.14], [6.07, 8.27, 21.93], [1.59, 8.14, 22.19], [2.26, 5.45, 22.21], [3.88, 9.18, 22.41], [7.57, 4.17, 22.59], [3.83, 4.15, 22.63], [0.01, 9.38, 22.49], [2.2, 2.78, 22.84], [1.64, 0.06, 22.76], [5.99, 0.03, 22.9], [5.44, 2.78, 22.85], [1.98, 6.56, 24.62], [5.71, 6.48, 25.21], [1.81, 1.37, 24.24], [5.8, 1.39, 24.32], [3.93, 8.08, 24.48], [7.57, 5.49, 24.45], [0.01, 2.25, 24.48], [3.79, 1.16, 24.8], [7.35, 8.42, 24.39], [3.86, 5.05, 24.5], [1.55, 10.47, 25.47], [6.16, 0.06, 25.81], [3.76, 9.81, 26.05], [7.55, 9.43, 26.08], [5.77, 8.47, 26.82], [1.35, 7.63, 26.64], [4.09, 6.43, 40.68], [3.9, 7.85, 40.9], [3.0, 8.17, 39.67], [1.75, 7.26, 39.65], [0.88, 7.57, 38.33], [3.85, 7.87, 38.34], [3.0, 8.17, 37.07], [1.73, 7.27, 37.07], [4.27, 6.37, 35.79], [3.85, 7.87, 35.79], [3.0, 8.17, 34.51], [1.73, 7.27, 34.51], [0.88, 7.57, 33.23], [3.85, 7.87, 33.23], [3.0, 8.17, 31.96], [1.73, 7.27, 31.96], [0.89, 7.56, 30.65], [3.84, 7.87, 30.68], [3.0, 8.16, 29.36], [1.75, 7.27, 29.34], [0.84, 7.59, 27.99], [3.89, 7.86, 28.15], [4.94, 8.83, 40.68], [4.74, 10.25, 40.9], [3.84, 10.57, 39.67], [2.59, 9.66, 39.65], [1.73, 9.97, 38.33], [4.69, 10.26, 38.34], [3.85, 10.56, 37.07], [2.58, 9.66, 37.07], [5.12, 8.77, 35.79], [4.69, 10.26, 35.79], [3.85, 10.56, 34.51], [2.58, 9.66, 34.51], [1.73, 9.96, 33.23], [4.69, 10.26, 33.23], [3.85, 10.56, 31.96], [2.58, 9.66, 31.96], [1.72, 9.96, 30.72], [4.7, 10.26, 30.7], [3.87, 10.55, 29.41], [2.6, 9.66, 29.4], [1.55, 10.06, 28.45], [4.75, 10.26, 28.2], [0.7, 7.63, 40.68], [0.51, 9.05, 40.9], [7.23, 9.37, 39.67], [5.98, 8.46, 39.65], [5.11, 8.77, 38.33], [0.46, 9.07, 38.34], [7.24, 9.37, 37.07], [5.97, 8.47, 37.07], [0.88, 7.57, 35.79], [0.46, 9.07, 35.79], [7.24, 9.37, 34.51], [5.97, 8.47, 34.51], [5.12, 8.77, 33.23], [0.46, 9.07, 33.23], [7.24, 9.37, 31.96], [5.97, 8.47, 31.96], [5.12, 8.75, 30.68], [0.46, 9.07, 30.69], [7.22, 9.36, 29.43], [6.0, 8.45, 29.41], [5.15, 8.72, 28.13], [0.48, 9.12, 28.2], [5.79, 0.44, 40.68], [5.59, 1.86, 40.9], [4.69, 2.18, 39.67], [3.44, 1.27, 39.65], [2.57, 1.58, 38.33], [5.54, 1.88, 38.34], [4.69, 2.18, 37.07], [3.42, 1.28, 37.07], [5.97, 0.38, 35.79], [5.54, 1.88, 35.79], [4.69, 2.18, 34.51], [3.42, 1.28, 34.51], [2.58, 1.58, 33.23], [5.54, 1.88, 33.23], [4.69, 2.18, 31.96], [3.42, 1.28, 31.96], [2.58, 1.58, 30.71], [5.54, 1.89, 30.69], [4.69, 2.19, 29.37], [3.45, 1.28, 29.39], [2.41, 1.65, 28.37], [5.58, 1.87, 28.12], [1.55, 10.03, 40.68], [1.35, 0.66, 40.9], [0.45, 0.98, 39.67], [6.83, 0.07, 39.65], [5.96, 0.38, 38.33], [1.3, 0.68, 38.34], [0.46, 0.98, 37.07], [6.81, 0.08, 37.07], [1.73, 9.96, 35.79], [1.31, 0.68, 35.79], [0.46, 0.98, 34.51], [6.81, 0.08, 34.51], [5.97, 0.38, 33.23], [1.31, 0.68, 33.23], [0.46, 0.98, 31.96], [6.81, 0.08, 31.96], [5.96, 0.38, 30.71], [1.3, 0.68, 30.69], [0.44, 0.99, 29.4], [6.82, 0.09, 29.39], [5.79, 0.47, 28.35], [1.36, 0.68, 28.15], [6.63, 2.84, 40.68], [6.44, 4.26, 40.9], [5.54, 4.57, 39.67], [4.29, 3.67, 39.65], [3.42, 3.98, 38.33], [6.39, 4.27, 38.34], [5.54, 4.57, 37.07], [4.27, 3.67, 37.07], [6.81, 2.78, 35.79], [6.39, 4.27, 35.79], [5.54, 4.57, 34.51], [4.27, 3.67, 34.51], [3.42, 3.97, 33.23], [6.39, 4.27, 33.23], [5.54, 4.57, 31.96], [4.27, 3.67, 31.96], [3.42, 3.98, 30.7], [6.39, 4.28, 30.67], [5.54, 4.58, 29.37], [4.29, 3.67, 29.37], [3.26, 4.04, 28.35], [6.43, 4.26, 28.1], [2.4, 1.64, 40.68], [2.2, 3.06, 40.9], [1.3, 3.38, 39.67], [0.05, 2.47, 39.65], [6.81, 2.78, 38.33], [2.15, 3.08, 38.34], [1.31, 3.37, 37.07], [0.03, 2.48, 37.07], [2.58, 1.58, 35.79], [2.15, 3.07, 35.79], [1.31, 3.37, 34.51], [0.03, 2.48, 34.51], [6.81, 2.78, 33.23], [2.15, 3.07, 33.23], [1.31, 3.37, 31.96], [0.03, 2.48, 31.96], [6.81, 2.79, 30.71], [2.15, 3.07, 30.67], [1.3, 3.38, 29.36], [0.04, 2.48, 29.37], [6.62, 2.85, 28.35], [2.22, 3.06, 28.09], [7.48, 5.24, 40.68], [7.28, 6.65, 40.9], [6.38, 6.97, 39.67], [5.14, 6.06, 39.65], [4.27, 6.37, 38.33], [7.23, 6.67, 38.34], [6.39, 6.97, 37.07], [5.12, 6.07, 37.07], [0.03, 5.17, 35.79], [7.24, 6.67, 35.79], [6.39, 6.97, 34.51], [5.12, 6.07, 34.51], [4.27, 6.37, 33.23], [7.24, 6.67, 33.23], [6.39, 6.97, 31.96], [5.12, 6.07, 31.96], [4.26, 6.37, 30.7], [7.25, 6.66, 30.68], [6.42, 6.97, 29.36], [5.13, 6.07, 29.38], [4.08, 6.45, 28.36], [7.27, 6.63, 28.12], [3.24, 4.04, 40.68], [3.05, 5.46, 40.9], [2.15, 5.77, 39.67], [0.9, 4.87, 39.65], [0.03, 5.17, 38.33], [3.0, 5.47, 38.34], [2.15, 5.77, 37.07], [0.88, 4.87, 37.07], [3.42, 3.97, 35.79], [3.0, 5.47, 35.79], [2.15, 5.77, 34.51], [0.88, 4.87, 34.51], [0.03, 5.17, 33.23], [3.0, 5.47, 33.23], [2.15, 5.77, 31.96], [0.88, 4.87, 31.96], [0.04, 5.18, 30.7], [2.99, 5.48, 30.68], [2.14, 5.8, 29.35], [0.9, 4.87, 29.37], [7.48, 5.24, 28.35], [3.05, 5.45, 28.09]], "relaxed_positions_A": [[5.93, 8.13, 7.11], [1.7, 8.14, 7.1], [3.81, 9.62, 7.33], [7.62, 9.26, 7.43], [1.49, 0.01, 7.65], [6.13, 0.01, 7.65], [1.93, 6.74, 9.11], [5.7, 6.74, 9.1], [1.81, 1.2, 9.27], [5.82, 1.2, 9.27], [3.81, 8.34, 9.14], [0.0, 5.55, 9.25], [0.0, 2.13, 9.19], [3.81, 0.68, 8.97], [0.0, 8.57, 9.26], [3.81, 5.23, 9.18], [1.6, 10.75, 10.79], [2.25, 2.71, 10.64], [5.37, 2.71, 10.64], [6.03, 10.75, 10.79], [7.62, 4.05, 10.95], [3.81, 9.31, 11.18], [7.62, 9.36, 11.17], [3.81, 4.12, 10.95], [6.03, 8.11, 11.43], [5.38, 5.39, 11.46], [2.24, 5.39, 11.46], [1.6, 8.11, 11.43], [5.72, 1.35, 12.99], [1.91, 1.35, 12.99], [5.72, 6.74, 12.99], [1.91, 6.74, 12.99], [0.0, 2.7, 12.99], [3.81, 0.0, 12.99], [3.81, 7.63, 12.99], [0.0, 5.85, 12.99], [3.81, 3.16, 12.99], [0.0, 10.32, 12.99], [5.39, 5.39, 14.57], [6.05, 8.09, 14.57], [1.58, 8.09, 14.57], [2.23, 5.39, 14.57], [3.81, 9.44, 14.9], [0.0, 4.04, 14.9], [3.81, 4.04, 14.9], [0.0, 9.44, 14.9], [2.23, 2.7, 15.22], [1.58, 0.0, 15.22], [6.05, 0.0, 15.22], [5.39, 2.7, 15.22], [1.91, 6.74, 16.8], [5.72, 6.74, 16.8], [1.91, 1.35, 16.8], [5.72, 1.35, 16.8], [3.81, 8.09, 16.8], [0.0, 5.39, 16.8], [0.0, 2.23, 16.8], [3.81, 0.46, 16.8], [0.0, 8.55, 16.8], [3.81, 4.93, 16.8], [1.58, 0.0, 18.38], [2.23, 2.7, 18.38], [5.39, 2.7, 18.38], [6.05, 0.0, 18.38], [0.0, 4.04, 18.71], [3.81, 9.44, 18.71], [0.0, 9.44, 18.71], [3.81, 4.04, 18.71], [6.05, 8.09, 19.04], [5.39, 5.39, 19.04], [2.23, 5.39, 19.04], [1.58, 8.09, 19.04], [5.72, 1.35, 20.62], [1.91, 1.35, 20.62], [5.72, 6.74, 20.62], [1.91, 6.74, 20.62], [0.0, 2.7, 20.62], [3.81, 0.0, 20.62], [3.81, 7.63, 20.62], [0.0, 5.85, 20.62], [3.81, 3.16, 20.62], [0.0, 10.32, 20.62], [5.35, 5.43, 22.16], [6.07, 8.25, 21.96], [1.59, 8.11, 22.22], [2.24, 5.43, 22.21], [3.87, 9.21, 22.41], [7.58, 4.15, 22.58], [3.83, 4.14, 22.62], [0.01, 9.38, 22.49], [2.2, 2.76, 22.84], [1.65, 0.03, 22.77], [6.0, 0.02, 22.9], [5.44, 2.78, 22.85], [1.93, 6.62, 24.55], [5.67, 6.48, 25.11], [1.82, 1.34, 24.25], [5.81, 1.39, 24.32], [3.92, 8.11, 24.48], [7.55, 5.48, 24.44], [0.02, 2.24, 24.48], [3.8, 1.13, 24.79], [7.41, 8.41, 24.39], [3.83, 5.07, 24.5], [1.57, 10.48, 25.53], [6.19, 0.07, 25.83], [3.8, 9.81, 26.06], [7.56, 9.4, 26.11], [5.78, 8.46, 26.86], [1.35, 7.63, 26.67], [4.11, 6.45, 40.74], [3.92, 7.87, 40.97], [3.02, 8.19, 39.73], [1.77, 7.28, 39.72], [0.9, 7.59, 38.39], [3.87, 7.89, 38.41], [3.02, 8.19, 37.14], [1.75, 7.29, 37.14], [4.29, 6.39, 35.86], [3.87, 7.89, 35.86], [3.02, 8.19, 34.58], [1.75, 7.29, 34.58], [0.9, 7.59, 33.3], [3.87, 7.89, 33.3], [3.02, 8.19, 32.02], [1.75, 7.29, 32.02], [0.91, 7.58, 30.71], [3.87, 7.89, 30.75], [3.02, 8.16, 29.41], [1.76, 7.28, 29.41], [0.85, 7.61, 28.04], [3.9, 7.86, 28.2], [4.96, 8.85, 40.74], [4.76, 10.27, 40.97], [3.86, 10.58, 39.73], [2.62, 9.68, 39.72], [1.75, 9.98, 38.39], [4.71, 10.28, 38.41], [3.87, 10.58, 37.14], [2.6, 9.68, 37.14], [5.14, 8.78, 35.86], [4.72, 10.28, 35.86], [3.87, 10.58, 34.58], [2.6, 9.68, 34.58], [1.75, 9.98, 33.3], [4.72, 10.28, 33.3], [3.87, 10.58, 32.02], [2.6, 9.68, 32.02], [1.74, 9.98, 30.78], [4.72, 10.28, 30.76], [3.88, 10.57, 29.45], [2.62, 9.67, 29.46], [1.57, 10.08, 28.49], [4.76, 10.27, 28.25], [0.72, 7.65, 40.74], [0.53, 9.07, 40.97], [7.25, 9.39, 39.73], [6.0, 8.48, 39.72], [5.14, 8.79, 38.39], [0.48, 9.09, 38.41], [7.26, 9.38, 37.14], [5.99, 8.49, 37.14], [0.9, 7.59, 35.86], [0.48, 9.08, 35.86], [7.26, 9.38, 34.58], [5.99, 8.49, 34.58], [5.14, 8.78, 33.3], [0.48, 9.08, 33.3], [7.26, 9.38, 32.02], [5.99, 8.49, 32.02], [5.15, 8.77, 30.73], [0.48, 9.09, 30.75], [7.24, 9.38, 29.46], [6.02, 8.47, 29.46], [5.17, 8.72, 28.17], [0.5, 9.14, 28.25], [5.81, 0.46, 40.74], [5.61, 1.88, 40.97], [4.71, 2.2, 39.73], [3.46, 1.29, 39.72], [2.59, 1.6, 38.39], [5.56, 1.9, 38.41], [4.72, 2.19, 37.14], [3.45, 1.3, 37.14], [5.99, 0.4, 35.86], [5.56, 1.9, 35.86], [4.72, 2.19, 34.58], [3.45, 1.3, 34.58], [2.6, 1.6, 33.3], [5.56, 1.9, 33.3], [4.72, 2.19, 32.02], [3.45, 1.3, 32.02], [2.59, 1.6, 30.77], [5.56, 1.9, 30.76], [4.71, 2.2, 29.44], [3.46, 1.29, 29.46], [2.43, 1.67, 28.44], [5.6, 1.89, 28.19], [1.57, 10.05, 40.74], [1.38, 0.68, 40.97], [0.48, 1.0, 39.73], [6.85, 0.09, 39.72], [5.98, 0.4, 38.39], [1.33, 0.7, 38.41], [0.48, 1.0, 37.14], [6.83, 0.1, 37.14], [1.75, 9.98, 35.86], [1.33, 0.7, 35.86], [0.48, 1.0, 34.58], [6.83, 0.1, 34.58], [5.99, 0.4, 33.3], [1.33, 0.7, 33.3], [0.48, 1.0, 32.02], [6.83, 0.1, 32.02], [5.97, 0.4, 30.77], [1.32, 0.7, 30.76], [0.45, 1.01, 29.45], [6.83, 0.11, 29.46], [5.81, 0.47, 28.41], [1.38, 0.7, 28.22], [6.65, 2.86, 40.74], [6.46, 4.28, 40.97], [5.56, 4.59, 39.73], [4.31, 3.69, 39.72], [3.44, 3.99, 38.39], [6.41, 4.29, 38.41], [5.56, 4.59, 37.14], [4.29, 3.69, 37.14], [6.83, 2.79, 35.86], [6.41, 4.29, 35.86], [5.56, 4.59, 34.58], [4.29, 3.69, 34.58], [3.45, 3.99, 33.3], [6.41, 4.29, 33.3], [5.56, 4.59, 32.02], [4.29, 3.69, 32.02], [3.43, 4.0, 30.76], [6.41, 4.3, 30.75], [5.55, 4.6, 29.42], [4.31, 3.69, 29.45], [3.28, 4.05, 28.41], [6.44, 4.27, 28.17], [2.42, 1.66, 40.74], [2.22, 3.08, 40.97], [1.32, 3.4, 39.73], [0.07, 2.49, 39.72], [6.83, 2.8, 38.39], [2.17, 3.09, 38.41], [1.33, 3.39, 37.14], [0.06, 2.49, 37.14], [2.6, 1.6, 35.86], [2.17, 3.09, 35.86], [1.33, 3.39, 34.58], [0.06, 2.49, 34.58], [6.83, 2.79, 33.3], [2.17, 3.09, 33.3], [1.33, 3.39, 32.02], [0.06, 2.49, 32.02], [6.82, 2.8, 30.77], [2.17, 3.09, 30.75], [1.31, 3.41, 29.42], [0.06, 2.5, 29.44], [6.65, 2.86, 28.41], [2.23, 3.07, 28.18], [7.5, 5.26, 40.74], [7.31, 6.67, 40.97], [6.41, 6.99, 39.73], [5.16, 6.08, 39.72], [4.29, 6.39, 38.39], [7.26, 6.69, 38.41], [6.41, 6.99, 37.14], [5.14, 6.09, 37.14], [0.06, 5.19, 35.86], [7.26, 6.69, 35.86], [6.41, 6.99, 34.58], [5.14, 6.09, 34.58], [4.29, 6.39, 33.3], [7.26, 6.69, 33.3], [6.41, 6.99, 32.02], [5.14, 6.09, 32.02], [4.28, 6.4, 30.76], [7.26, 6.69, 30.75], [6.43, 6.98, 29.41], [5.15, 6.09, 29.45], [4.1, 6.45, 28.42], [7.28, 6.64, 28.17], [3.27, 4.06, 40.74], [3.07, 5.47, 40.97], [2.17, 5.79, 39.73], [0.92, 4.89, 39.72], [0.05, 5.19, 38.39], [3.02, 5.49, 38.41], [2.17, 5.79, 37.14], [0.9, 4.89, 37.14], [3.45, 3.99, 35.86], [3.02, 5.49, 35.86], [2.17, 5.79, 34.58], [0.9, 4.89, 34.58], [0.06, 5.19, 33.3], [3.02, 5.49, 33.3], [2.17, 5.79, 32.02], [0.9, 4.89, 32.02], [0.05, 5.2, 30.76], [3.02, 5.49, 30.75], [2.15, 5.81, 29.4], [0.91, 4.88, 29.44], [7.5, 5.25, 28.4], [3.08, 5.46, 28.16]], "largest_force_eV_per_A": 0.129}, "notes_on_the_results": {"warnings": ["La₂Zr₂O₇'s bare levels, and so the dipole, are those of its partly filled plane, and may be far from a real surface's. So may the line-up, where the crystals hardly bond."]}, "run_times": ["structure search with the learned potential PET-MAD and D3 (308 atoms): 1,535 s on 16 vCPUs (AMD EPYC).", "r²SCAN+rVV10 potentials and edges of a bulk crystal in our DFT code, 2 runs (2 to 22 atoms): 5 to 9 s each on 16 vCPUs (AMD EPYC).", "HSE06 band edges of a bulk crystal in our DFT code (22 atoms): 13 s on 60 vCPUs (AMD EPYC).", "HSE06 band edges of a bulk crystal in our DFT code (2 atoms): 6 s on 16 vCPUs (AMD EPYC).", "r²SCAN+rVV10 relaxation of a slab in our DFT code, 3 runs (110 to 308 atoms): 92 to 1,367 s each on 16 vCPUs (AMD EPYC).", "r²SCAN+rVV10 single point of a slab in our DFT code, 3 runs (110 to 308 atoms): 53 to 311 s each on 16 vCPUs (AMD EPYC)."]}